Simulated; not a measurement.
{"formula": "Ba3Ga2Se6", "space_group": "C2/c", "property": "effective masses", "method": {"name": "r²SCAN+rVV10 without spin–orbit coupling or phonons, as the bare bands' conductivity masses, averaged over each edge's carriers at 300 K", "program": "The DFT code and BoltzTraP2 26.3.1", "known_error": "In our tests against HSE06 with spin–orbit coupling, r²SCAN's mean masses were 8% off for the electrons of 12 semiconductors and 13% off for the holes of nine, which were mostly too light."}, "notes": ["A carrier's mass is the harmonic mean over directions.", "The distance to the next band is the least at one k-point, among the states within 0.1 eV of the edge.", "The remaining notes are on the crystal's structure and ground state.", "The gap in r²SCAN+rVV10 is typically 20 to 30% too narrow, by our tests."], "structure": {"cell": {"a": 9.421, "b": 14.909, "c": 9.4, "beta": 91.62}, "sites": [["Ba", "4e", 0, 0.0368, 0.25], ["Ba", "8f", 0.0918, 0.3594, 0.0126], ["Ga", "8f", 0.1829, 0.1608, 0.5669], ["Se", "8f", 0.0659, 0.1397, 0.9557], ["Se", "8f", 0.178, 0.4559, 0.3309], ["Se", "8f", 0.2242, 0.3075, 0.6732]], "relaxed_in": "r²SCAN+rVV10", "starting_structure": "a guess, made by putting other elements into another crystal's structure, and relaxing or resizing it with learned potentials"}, "values": {"electron_mass_mₑ": 0.78, "electron_masses_by_direction_mₑ": {"along b": 0.54, "at 13° from [101]": 0.64, "at 13° from [10−1]": 2.2}, "electron_density_of_states_mass_mₑ": 0.85, "effective_density_of_conduction_states_at_300_K_per_cm3": 2e+19, "conduction_bottom_at": "Γ", "distance_to_the_next_conduction_band_eV": 0.22, "hole_mass_mₑ": 0.96, "hole_masses_by_direction_mₑ": {"along c": 0.47, "along b": 1.8, "normal to the bc plane": 2.4}, "hole_density_of_states_mass_mₑ": 1.1, "effective_density_of_valence_states_at_300_K_per_cm3": 2.9e+19, "valence_top_at": "Γ", "distance_to_the_next_valence_band_eV": 0.2}, "ground_state": {"method": "r²SCAN+rVV10", "program": "dft", "energy_above_hull_meV_per_atom": 10, "magnetic_order": "none"}, "run_times": {"this_property": ["r²SCAN+rVV10 single point with band energies, 6 runs (22 atoms, 16 k-points): from 18 s (bands at 32 k-points) to 76 s (bands at 320 k-points) on 16 vCPUs (AMD EPYC), summing to 5.2 min.", "BoltzTraP2, band interpolation and Boltzmann transport (22 atoms, 6 bands, 536 irreducible k-points): 14 s on 4 vCPUs (AMD EPYC).", "Together these used 84 vCPU-minutes."]}}